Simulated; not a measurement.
{"material": "amorphous Si₄₂Y₃₁La₂₇ oxide", "family": "silicate, aluminate and oxynitride glasses", "design": {"Al": 0, "Mg": 0, "Sr": 0, "La": 27, "Y": 31, "Sc": 0, "Ta": 0, "Ti": 0, "nitrogen": 0}, "nominal_atomic_percent": {"Si": 15.5, "Y": 11.44, "La": 9.96, "O": 63.1}, "method": "One small cell of this glass, which a learned potential quenched from the melt. r²SCAN in the DFT code relaxed the atoms without spin, in a cell whose volume the potential had set, and HSE06 was run on the result. A gap lies between a cell's highest filled and lowest empty levels at Γ, so tail and defect states count. The formation energy is from the elements' crystals and O₂ and N₂ molecules, with no correction. The quench is many orders of magnitude faster than any real melt's, and the glass has no hydrogen or pores, so a deposited film may be denser or lighter. This composition may crystallise or unmix when it is really melted.", "check_against_measurements": "None of these values has been checked against measurements.", "atoms_in_the_cell": {"La": 8, "O": 50, "Si": 13, "Y": 8}, "shows_crystalline_order": false, "formation_energy_ev_per_atom": -3.407, "r2scan_gap_ev": 4.535, "hse06_gap_ev": 5.678, "relaxation": {"converged": true, "steps": 7, "energy_change_ev": -0.156, "largest_force_left_ev_per_angstrom": 0.056}, "structure_from_the_learned_potential": {"cubic_cell_side_angstrom": 10.404, "positions_angstrom": {"La": [[6.42, 2.898, 0.367], [5.821, 8.791, 0.312], [9.934, 8.52, 2.286], [9.492, 6.62, 9.295], [0.762, 0.294, 7.734], [6.287, 3.665, 5.991], [2.944, 0.536, 2.214], [9.622, 5.602, 5.015]], "O": [[5.804, 7.124, 2.013], [1.277, 2.097, 3.277], [3.722, 5.455, 2.074], [4.409, 0.772, 4.08], [9.669, 3.883, 2.089], [1.276, 5.616, 8.406], [6.166, 4.445, 1.931], [2.985, 1.708, 8.299], [0.687, 6.035, 2.963], [0.266, 2.895, 8.233], [2.815, 3.895, 9.698], [2.833, 9.488, 5.982], [9.278, 0.007, 3.45], [1.702, 1.825, 5.962], [5.675, 3.635, 8.658], [4.353, 1.892, 0.312], [6.857, 1.718, 3.889], [7.584, 7.874, 9.004], [7.239, 0.719, 9.354], [9.848, 3.004, 4.999], [1.69, 7.216, 5.414], [9.201, 5.03, 7.244], [9.904, 0.579, 9.732], [1.739, 9.113, 3.485], [8.73, 7.58, 4.084], [8.465, 1.678, 1.026], [5.181, 8.277, 8.118], [4.422, 6.68, 5.132], [8.051, 2.617, 7.563], [5.663, 0.174, 1.905], [6.107, 1.075, 6.908], [2.139, 8.758, 8.525], [0.644, 8.18, 0.157], [6.461, 9.456, 4.194], [8.831, 4.065, 9.62], [0.9, 4.977, 0.5], [8.655, 0.131, 7.187], [1.654, 4.253, 5.064], [7.376, 5.165, 4.736], [1.839, 1.664, 0.315], [2.805, 6.748, 10.19], [7.23, 7.899, 6.313], [0.247, 9.347, 5.812], [6.376, 5.923, 7.782], [5.325, 5.752, 10.243], [4.138, 3.184, 6.026], [3.849, 5.457, 7.925], [3.229, 9.195, 0.563], [9.194, 6.385, 1.179], [8.178, 9.38, 0.758]], "Si": [[2.192, 8.301, 10.089], [6.605, 7.575, 7.746], [10.266, 5.341, 1.762], [1.607, 8.841, 5.086], [9.228, 3.659, 8.078], [5.238, 5.171, 8.708], [5.916, 0.423, 3.504], [8.494, 0.352, 0.034], [3.074, 2.24, 9.838], [2.071, 5.371, 9.79], [1.05, 2.719, 4.749], [7.476, 1.06, 7.723], [5.209, 5.667, 1.522]], "Y": [[8.914, 2.066, 3.252], [2.766, 5.838, 3.956], [6.409, 7.127, 4.251], [3.386, 7.485, 7.056], [8.479, 9.483, 5.252], [3.987, 1.0, 6.23], [10.369, 2.722, 0.217], [2.373, 3.77, 7.23]]}}, "structure_relaxed_by_dft": {"cubic_cell_side_angstrom": 10.404, "positions_angstrom": {"La": [[6.473, 2.969, 0.342], [5.767, 8.81, 0.309], [9.928, 8.513, 2.292], [9.426, 6.586, 9.314], [0.769, 0.307, 7.722], [6.335, 3.667, 6.022], [2.966, 0.549, 2.241], [9.623, 5.631, 5.029]], "O": [[5.775, 7.147, 1.992], [1.348, 2.086, 3.302], [3.727, 5.45, 2.07], [4.404, 0.753, 4.118], [9.7, 3.863, 2.091], [1.271, 5.615, 8.354], [6.173, 4.471, 1.939], [3.009, 1.738, 8.32], [0.642, 6.063, 2.93], [0.252, 2.869, 8.257], [2.823, 3.927, 9.669], [2.822, 9.495, 5.975], [9.305, 0.014, 3.46], [1.718, 1.84, 5.98], [5.673, 3.649, 8.63], [4.379, 1.972, 0.33], [6.859, 1.67, 3.927], [7.564, 7.923, 8.994], [7.257, 0.716, 9.36], [9.878, 2.998, 4.98], [1.66, 7.242, 5.396], [9.175, 5.002, 7.269], [9.917, 0.539, 9.778], [1.714, 9.137, 3.483], [8.757, 7.606, 4.094], [8.453, 1.661, 1.053], [5.157, 8.274, 8.103], [4.414, 6.658, 5.111], [8.065, 2.592, 7.55], [5.589, 0.164, 1.93], [6.151, 1.013, 6.904], [2.13, 8.767, 8.527], [0.639, 8.124, 0.153], [6.452, 9.425, 4.174], [8.783, 4.006, 9.63], [0.853, 4.988, 0.443], [8.71, 0.125, 7.216], [1.688, 4.262, 5.067], [7.4, 5.19, 4.749], [1.86, 1.693, 0.318], [2.809, 6.735, 10.15], [7.222, 7.9, 6.312], [0.24, 9.38, 5.815], [6.407, 5.938, 7.785], [5.332, 5.751, 10.226], [4.194, 3.14, 6.046], [3.885, 5.476, 7.876], [3.214, 9.171, 0.565], [9.126, 6.336, 1.17], [8.128, 9.391, 0.797]], "Si": [[2.181, 8.28, 10.082], [6.59, 7.593, 7.742], [10.251, 5.331, 1.738], [1.592, 8.865, 5.076], [9.221, 3.631, 8.095], [5.254, 5.191, 8.684], [5.895, 0.395, 3.523], [8.482, 0.342, 0.056], [3.096, 2.277, 9.857], [2.041, 5.377, 9.75], [1.081, 2.728, 4.752], [7.51, 1.035, 7.738], [5.208, 5.68, 1.508]], "Y": [[8.892, 2.047, 3.274], [2.756, 5.876, 3.91], [6.41, 7.119, 4.242], [3.353, 7.489, 7.026], [8.451, 9.501, 5.252], [4.017, 0.982, 6.265], [10.355, 2.688, 0.23], [2.433, 3.755, 7.219]]}}, "run_times": ["a learned potential's quench at 7 K/ps in LAMMPS, 4 melts to a run, 4 runs (401 atoms): 2,683 to 4,030 s each on 4 vCPUs (AMD EPYC, Intel Xeon).", "a learned potential's quench of 6 small cells in LAMMPS (81 atoms): 224 s on 4 vCPUs (AMD EPYC).", "r²SCAN relaxation, 6 runs (79 to 81 atoms): 21 to 36 s each on 16 vCPUs (AMD EPYC).", "r²SCAN single point, 6 runs (79 to 81 atoms): 5 to 12 s each on 16 vCPUs (AMD EPYC, Intel Xeon).", "HSE06 single point, 6 runs (79 to 81 atoms): 11 to 24 s each on 16 vCPUs (AMD EPYC, Intel Xeon)."]}